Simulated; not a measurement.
{"material": "Pm-3m HfIr₃(100) on R-3m Ba₂NF(10-14)", "family": "metals on semiconductors and insulators", "design": {"substrate": "Ba2NF", "film": "HfIr3", "fit": 1}, "method": "One abrupt interface between two stoichiometric slabs in vacuum, at 0 K, with the film strained to the substrate. Indices are on the axes of each space group's standard setting. Each crystal was relaxed beforehand in r²SCAN+rVV10 in VASP. The learned potential PET-MAD ranked its faces and endings, and with D3 chose the arrangement, and but for magnetic metals and some other magnets set the film's thinning and inner displacements and each slab's far face, which DFT holds as they are. r²SCAN+rVV10 in our DFT code (PAW, 480 eV, dipole correction) relaxed up to 6 Å on each side of the interface, and the same atoms of each slab alone, for up to three pairs of endings. The values are those of the pair with the highest work of separation less the cost of its two cuts, which is the potential's less what the bare slabs gain in DFT. Band edges are those of the unstrained bulk crystals in HSE06, plus any spin–orbit shift from r²SCAN in VASP, lined up by the atoms' potentials in each slab's middle, and followed to the interface along any field there.", "check_against_measurements": {"summary": "The barriers were compared with published measurements on 249 pairs, whatever face was measured and with a pair's two barriers related by its measured gap, and were 0.45 eV off for electrons and 0.53 for holes (root mean square), with the largest misses on wide gaps. Their differences between two substrates under one metal beat predicting none, though for electrons only narrowly without the gaps of over 5 eV, but those between two metals on one substrate didn't: they were 0.44 eV off against 0.38, though 70% of those measured at 0.2 eV or more had the right sign. The works were compared with those of 62 pairs, mostly from liquid drops on ceramics or glass and then raised by 28% (the median by which the solid metals' calculated surface energies exceed their liquids' measured surface tensions), and were 0.76 J/m² too high on average, most of all on nitrides, SiC and diamond, and their differences were worse than predicting none (1.04 against 0.54 J/m²). The dipole is unchecked. Where two metals' barriers were calculated to differ by 0.65 eV or more, the measured difference was typically a third of that, so a ranking of metals is the calculation's, and may not hold in real contacts. The 25 electron barriers that were calculated at 0.6 eV or less, with 1.5 eV or more for holes, were 0.5 eV too low on average. About a fifth of the library was added after this comparison: most of its magnets, ordered alloys and semimetals, every crystal of over 24 atoms, and those with Pr, Nd or a noble gas. Eleven electron barriers with those metals, seven of them Cr's, were then 0.77 eV off, or 0.43 without Cr on BN, which was 2.2 eV too low. Three more were stopped unfinished.", "properties": {"electron barrier": {"bar": "missed, with an error in a change of substrate of 0.63 eV, against a bar of 0.40 and 1.31 for predicting no change", "least_change_taken_as_resolved": "0.65 eV"}, "hole barrier": {"bar": "missed, with an error in a change of substrate of 0.80 eV, against a bar of 0.40 and 1.71 for predicting no change", "least_change_taken_as_resolved": "0.8 eV"}}, "failed": {"a barrier's change between two metals on one substrate": "an error of 0.44 eV, against a bar of 0.40 and 0.38 for predicting no change", "work of separation": "an error in a change of 1.04 J/m², against a bar of 0.45 and 0.54 for predicting no change"}}, "known_limit": "Against measurements of liquid metals on crystals with a gap, this method's works of separation did worse than predicting no change. They are those of ideal, clean faces, and can be many times the measured ones, above all on diamond, SiC and nitrides. Our DFT code often warns that a k-mesh, which is shifted off Γ, lacks the crystal's symmetry. For 107 bulk crystals with that warning, the HSE06 gaps were within 0.1 eV of VASP's. Its effect on the slabs is untested.", "warnings": ["Nothing tests how far the two crystals would react in time, or whether this interface could be grown. Other faces, endings or oxygen contents can give very different values."], "caution": "Some of these results are doubtful; see the notes after them.", "substrate": {"formula": "Ba2NF", "space_group": "R-3m", "lattice_lengths_A": [3.977, 3.977, 19.709], "face": "(10-14)", "cells_in_the_ending": 1, "outer_planes_before_relaxing": "Ba₂NF, Ba₂NF at 2.9 Å", "on_the_relaxed_bare_face": "each element's outermost atom lies at a depth of 0.0 Å for Ba, 0.2 Å for F and 0.3 Å for N", "hse06_gap_eV": 1.84, "r2scan_rvv10_gap_without_spin_orbit_coupling_eV": 1.1, "spin_orbit_coupling_included": true, "bare_ionisation_energy_eV": 2.82, "bare_electron_affinity_eV": 0.98}, "film": {"formula": "HfIr3", "space_group": "Pm-3m", "lattice_lengths_A": [3.926, 3.926, 3.926], "face": "(100)", "cells_in_the_ending": 1, "outer_planes_before_relaxing": "Ir₂, HfIr at 2.0 Å", "on_the_relaxed_bare_face": "each element's outermost atom lies at a depth of 0.0 Å for Ir and 1.9 Å for Hf", "note": "The lattice lengths are the unstrained crystal's, and the bare levels the strained film's.", "bare_work_function_eV": 5.16}, "fit": "2 cells of HfIr₃(100) on 1 of Ba₂NF(10-14), with [010] along [1-210], in 31.9 Å² and 56 atoms; the film is strained by +2.1% and +1.3% in the plane and −1.2% along its normal", "values": {"electron_barrier_eV": 0.57, "hole_barrier_eV": 1.27, "work_of_separation_J_per_m2": 2.38, "shortest_distance_across_A": 2.22, "interface_dipole_eV": 3.61}, "standard_errors": {}, "definitions": {"electron_barrier_eV": "The substrate's conduction edge less the Fermi level.", "hole_barrier_eV": "The Fermi level less the substrate's valence edge.", "work_of_separation_J_per_m2": "The energy to part the interface into two relaxed slabs, with the film still strained.", "shortest_distance_across_A": "The shortest distance between an atom of the substrate and one of the film.", "interface_dipole_eV": "How far joining raises the film's levels against the substrate's, from where a common vacuum level puts them."}, "search": ["the learned potential PET-MAD, with D3's dispersion, relaxed 32 placings of 2 pairs of endings, and has a work of separation of 2.50 J/m² for this one", "Ba₂NF ends, before relaxing and in one cell of its face, in Ba₂NF, Ba₂NF at 2.9 Å", "HfIr₃ ends, before relaxing and in one cell of its face, in Ir₂, HfIr at 2.0 Å"], "other_endings": ["in the same DFT with HfIr₃ ending in HfIr, Ir₂ at 2.0 Å, which ranks 0.14 J/m² behind: electron barrier 0.33 eV, hole barrier 1.51 eV, dipole +3.51 eV and work of separation 2.21 J/m², with a bare work function of 4.82 eV for HfIr₃ and Hf–N nearest across (its joined cell's furthest atom, of Hf, moved 0.28 Å; less sure, for charge in r²SCAN's own bands)"], "bonding": "shortest distance across 2.22 Å (Ir–N, the film's atom first); contacts within 1.17 times their covalent radii and 0.7 Å of both atoms' shortest: Ir–N 12.5 per nm² at 2.22–2.25 Å, Ir–Ba 6.3 per nm² at 3.08–3.15 Å", "structure": {"cell_A": [[3.977, 0.0, 0.0], [0.0, 8.015, 0.0], [0.0, 0.0, 46.08]], "symbols": "Ba N F Ba Ba N F Ba Ba N F Ba Ba N F Ba Ba N F Ba Ba N F Ba Ba N F Ba Ba N F Ba Hf Ir Ir Ir Hf Ir Ir Ir Hf Ir Ir Ir Hf Ir Ir Ir Hf Ir Ir Ir Hf Ir Ir Ir", "substrate_atoms": 32, "positions_from_the_learned_potential_A": [[0.0, 0.51, 6.89], [1.99, 2.2, 7.23], [2.0, 6.34, 7.07], [3.97, 4.15, 7.11], [1.98, 2.36, 9.78], [3.98, 4.27, 9.8], [0.01, 0.23, 9.68], [1.99, 6.12, 9.9], [0.0, 4.28, 12.6], [1.99, 6.17, 12.68], [1.99, 2.16, 12.68], [3.98, 0.04, 12.76], [1.99, 6.25, 15.42], [3.98, 0.12, 15.5], [3.98, 4.13, 15.5], [1.99, 2.01, 15.58], [0.0, 0.21, 18.24], [1.99, 2.1, 18.33], [1.99, 6.1, 18.33], [3.98, 3.98, 18.41], [1.99, 2.18, 21.07], [3.98, 4.07, 21.15], [3.98, 0.06, 21.15], [1.99, 5.96, 21.23], [3.97, 4.17, 23.87], [2.0, 6.19, 24.04], [2.01, 2.01, 24.17], [3.97, 7.87, 24.03], [2.0, 5.73, 27.11], [0.0, 7.81, 28.41], [0.01, 3.7, 26.41], [2.0, 1.92, 27.17], [2.0, 1.8, 39.19], [0.02, 7.8, 39.19], [2.0, 7.81, 37.32], [0.01, 1.8, 37.32], [2.0, 1.8, 35.32], [0.01, 7.81, 35.37], [2.0, 7.81, 33.42], [0.01, 1.8, 33.41], [2.0, 1.79, 31.47], [0.01, 7.81, 31.49], [2.0, 7.81, 29.53], [0.02, 1.72, 29.58], [2.0, 5.8, 39.19], [0.02, 3.8, 39.19], [2.0, 3.8, 37.32], [0.01, 5.8, 37.32], [2.0, 5.81, 35.32], [0.01, 3.8, 35.37], [2.0, 3.8, 33.4], [0.01, 5.8, 33.41], [2.0, 5.82, 31.47], [0.01, 3.8, 31.41], [2.0, 3.8, 29.62], [0.02, 5.87, 29.57]], "relaxed_positions_A": [[0.0, 0.51, 6.89], [1.99, 2.2, 7.23], [2.0, 6.34, 7.07], [3.97, 4.15, 7.11], [1.98, 2.36, 9.78], [3.98, 4.27, 9.8], [0.01, 0.23, 9.68], [1.99, 6.12, 9.9], [0.0, 4.28, 12.6], [1.99, 6.17, 12.68], [1.99, 2.16, 12.68], [3.98, 0.04, 12.76], [1.99, 6.25, 15.42], [3.98, 0.12, 15.5], [3.98, 4.13, 15.5], [1.99, 2.01, 15.58], [0.0, 0.21, 18.24], [1.99, 2.1, 18.33], [1.99, 6.1, 18.33], [3.98, 3.98, 18.41], [1.99, 2.18, 21.07], [3.98, 4.07, 21.15], [3.98, 0.06, 21.15], [1.99, 5.96, 21.23], [3.98, 4.2, 23.89], [1.99, 6.22, 23.88], [1.99, 2.05, 23.98], [3.98, 7.93, 24.02], [2.0, 5.75, 27.18], [0.0, 7.82, 28.53], [0.01, 3.69, 26.41], [2.0, 1.9, 27.23], [2.0, 1.79, 39.21], [0.02, 7.8, 39.21], [2.0, 7.8, 37.34], [0.01, 1.8, 37.33], [2.0, 1.8, 35.34], [0.01, 7.81, 35.38], [2.0, 7.81, 33.44], [0.01, 1.8, 33.44], [2.0, 1.79, 31.52], [0.01, 7.81, 31.53], [2.0, 7.81, 29.57], [0.01, 1.73, 29.63], [2.0, 5.8, 39.21], [0.02, 3.8, 39.21], [2.0, 3.8, 37.34], [0.01, 5.8, 37.33], [2.0, 5.8, 35.34], [0.01, 3.8, 35.38], [2.0, 3.8, 33.44], [0.01, 5.8, 33.44], [2.0, 5.81, 31.52], [0.01, 3.8, 31.41], [2.0, 3.79, 29.65], [0.01, 5.86, 29.62]], "largest_force_eV_per_A": 0.076}, "notes_on_the_results": {"warnings": ["The joined cell has rearranged, moving an atom of N in Ba₂NF by 1.7 Å, and another search could end elsewhere."]}, "run_times": ["structure search with the learned potential PET-MAD and D3 (56 atoms): 78 s on 16 vCPUs (Intel Xeon).", "r²SCAN+rVV10 potentials and edges of a bulk crystal in our DFT code (4 atoms): 5 s on 16 vCPUs (AMD EPYC).", "HSE06 band edges of a bulk crystal in our DFT code (4 atoms): 5 s on 16 vCPUs (AMD EPYC).", "r²SCAN+rVV10 relaxation of a slab in our DFT code, 5 runs (24 to 56 atoms): 33 to 537 s each on 16 vCPUs (Intel Xeon).", "r²SCAN+rVV10 single point of a slab in our DFT code, 5 runs (24 to 56 atoms): 24 to 167 s each on 16 vCPUs (Intel Xeon)."]}